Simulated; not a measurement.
{"material": "C2/m Pt₃Si(10-1) on I4₁/amd Mg₂NF(101)", "family": "metals on semiconductors and insulators", "design": {"substrate": "Mg2NF", "film": "Pt3Si", "fit": 1}, "method": "One abrupt interface between two stoichiometric slabs in vacuum, at 0 K, with the film strained to the substrate. Indices are on the axes of each space group's standard setting. Each crystal was relaxed beforehand in r²SCAN+rVV10 in VASP. The learned potential PET-MAD ranked its faces and endings, and with D3 chose the arrangement, and but for magnetic metals and some other magnets set the film's thinning and inner displacements and each slab's far face, which DFT holds as they are. r²SCAN+rVV10 in our DFT code (PAW, 480 eV, dipole correction) relaxed up to 6 Å on each side of the interface, and the same atoms of each slab alone, for up to three pairs of endings. The values are those of the pair with the highest work of separation less the cost of its two cuts, which is the potential's less what the bare slabs gain in DFT. Band edges are those of the unstrained bulk crystals in HSE06, plus any spin–orbit shift from r²SCAN in VASP, lined up by the atoms' potentials in each slab's middle, and followed to the interface along any field there.", "check_against_measurements": {"summary": "The barriers were compared with published measurements on 249 pairs, whatever face was measured and with a pair's two barriers related by its measured gap, and were 0.45 eV off for electrons and 0.53 for holes (root mean square), with the largest misses on wide gaps. Their differences between two substrates under one metal beat predicting none, though for electrons only narrowly without the gaps of over 5 eV, but those between two metals on one substrate didn't: they were 0.44 eV off against 0.38, though 70% of those measured at 0.2 eV or more had the right sign. The works were compared with those of 62 pairs, mostly from liquid drops on ceramics or glass and then raised by 28% (the median by which the solid metals' calculated surface energies exceed their liquids' measured surface tensions), and were 0.76 J/m² too high on average, most of all on nitrides, SiC and diamond, and their differences were worse than predicting none (1.04 against 0.54 J/m²). The dipole is unchecked. Where two metals' barriers were calculated to differ by 0.65 eV or more, the measured difference was typically a third of that, so a ranking of metals is the calculation's, and may not hold in real contacts. The 25 electron barriers that were calculated at 0.6 eV or less, with 1.5 eV or more for holes, were 0.5 eV too low on average. About a fifth of the library was added after this comparison: most of its magnets, ordered alloys and semimetals, every crystal of over 24 atoms, and those with Pr, Nd or a noble gas. Eleven electron barriers with those metals, seven of them Cr's, were then 0.77 eV off, or 0.43 without Cr on BN, which was 2.2 eV too low. Three more were stopped unfinished.", "properties": {"electron barrier": {"bar": "missed, with an error in a change of substrate of 0.63 eV, against a bar of 0.40 and 1.31 for predicting no change", "least_change_taken_as_resolved": "0.65 eV"}, "hole barrier": {"bar": "missed, with an error in a change of substrate of 0.80 eV, against a bar of 0.40 and 1.71 for predicting no change", "least_change_taken_as_resolved": "0.8 eV"}}, "failed": {"a barrier's change between two metals on one substrate": "an error of 0.44 eV, against a bar of 0.40 and 0.38 for predicting no change", "work of separation": "an error in a change of 1.04 J/m², against a bar of 0.45 and 0.54 for predicting no change"}}, "known_limit": "Against measurements of liquid metals on crystals with a gap, this method's works of separation did worse than predicting no change. They are those of ideal, clean faces, and can be many times the measured ones, above all on diamond, SiC and nitrides. Our DFT code often warns that a k-mesh, which is shifted off Γ, lacks the crystal's symmetry. For 107 bulk crystals with that warning, the HSE06 gaps were within 0.1 eV of VASP's. Its effect on the slabs is untested.", "warnings": ["Nothing tests how far the two crystals would react in time, or whether this interface could be grown. Other faces, endings or oxygen contents can give very different values."], "caution": "Some of these results are doubtful; see the notes after them.", "substrate": {"formula": "Mg2NF", "space_group": "I4_1/amd", "lattice_lengths_A": [4.156, 4.156, 9.986], "face": "(101)", "cells_in_the_ending": 1, "outer_planes_before_relaxing": "MgF, MgN at 1.0 Å, MgN at 1.8 Å, MgF at 2.8 Å", "on_the_relaxed_bare_face": "each element's outermost atom lies at a depth of 0.0 Å for F, 0.3 Å for Mg and 1.1 Å for N", "hse06_gap_eV": 3.67, "r2scan_rvv10_gap_without_spin_orbit_coupling_eV": 2.93, "spin_orbit_coupling_included": false, "bare_ionisation_energy_eV": 4.45, "bare_electron_affinity_eV": 0.77}, "film": {"formula": "Pt3Si", "space_group": "C2/m", "lattice_lengths_A": [7.682, 7.844, 5.382], "face": "(10-1)", "cells_in_the_ending": 1, "outer_planes_before_relaxing": "Si, Pt at 0.3 Å, Pt₄ at 1.1 Å, Pt at 1.9 Å", "on_the_relaxed_bare_face": "each element's outermost atom lies at a depth of 0.0 Å for Si and 0.4 Å for Pt", "note": "The lattice lengths are the unstrained crystal's, and the bare levels the strained film's.", "bare_work_function_eV": 5.26}, "fit": "2 cells of Pt₃Si(10-1) on 4 of Mg₂NF(101), with [101] along [11-1], in 89.9 Å² and 240 atoms; the film is strained by +3.2% and −1.1% in the plane and −0.6% along its normal", "values": {"electron_barrier_eV": 2.12, "hole_barrier_eV": 1.55, "work_of_separation_J_per_m2": 1.54, "shortest_distance_across_A": 1.72, "interface_dipole_eV": 2.36}, "standard_errors": {}, "definitions": {"electron_barrier_eV": "The substrate's conduction edge less the Fermi level.", "hole_barrier_eV": "The Fermi level less the substrate's valence edge.", "work_of_separation_J_per_m2": "The energy to part the interface into two relaxed slabs, with the film still strained.", "shortest_distance_across_A": "The shortest distance between an atom of the substrate and one of the film.", "interface_dipole_eV": "How far joining raises the film's levels against the substrate's, from where a common vacuum level puts them."}, "search": ["the learned potential PET-MAD, with D3's dispersion, relaxed 32 placings, and has a work of separation of 1.75 J/m² for this one", "Mg₂NF ends, before relaxing and in one cell of its face, in MgF, MgN at 1.0 Å, MgN at 1.8 Å, MgF at 2.8 Å", "Pt₃Si ends, before relaxing and in one cell of its face, in Si, Pt at 0.3 Å, Pt₄ at 1.1 Å, Pt at 1.9 Å"], "other_endings": [], "bonding": "shortest distance across 1.72 Å (Si–N, the film's atom first); contacts within 1.17 times their covalent radii and 0.7 Å of both atoms' shortest: Si–N 1.1 per nm² at 1.72 Å, Si–F 1.1 per nm² at 1.76 Å, Pt–N 2.2 per nm² at 2.03–2.32 Å, Pt–Mg 8.9 per nm² at 2.61–3.24 Å", "structure": {"cell_A": [[-2.078, 5.408, 0.0], [-14.546, -5.408, 0.0], [0.0, 0.0, 46.08]], "symbols": "F Mg N Mg Mg N Mg F F Mg N Mg Mg N Mg F F Mg N Mg Mg N Mg F F Mg N Mg Mg N Mg F F Mg N Mg Mg N Mg F F Mg N Mg Mg N Mg F F Mg N Mg Mg N Mg F F Mg N Mg Mg N Mg F F Mg N Mg Mg N Mg F F Mg N Mg Mg N Mg F F Mg N Mg Mg N Mg F F Mg N Mg Mg N Mg F F Mg N Mg Mg N Mg F F Mg N Mg Mg N Mg F F Mg N Mg Mg N Mg F F Mg N Mg Mg N Mg F F Mg N Mg Mg N Mg F F Mg N Mg Mg N Mg F F Mg N Mg Mg N Mg F F Mg N Mg Mg N Mg F Si Pt Pt Pt Pt Pt Pt Si Si Pt Pt Pt Pt Pt Pt Si Si Pt Pt Pt Pt Pt Pt Si Si Pt Pt Pt Pt Pt Pt Si Si Pt Pt Pt Pt Pt Pt Si Si Pt Pt Pt Pt Pt Pt Si Si Pt Pt Pt Pt Pt Pt Si Si Pt Pt Pt Pt Pt Pt Si Si Pt Pt Pt Pt Pt Pt Si Si Pt Pt Pt Pt Pt Pt Si", "substrate_atoms": 160, "positions_from_the_learned_potential_A": [[-10.4, 0.21, 7.03], [-8.32, -0.01, 7.31], [-8.32, -1.84, 8.08], [-6.24, -2.11, 8.16], [-10.39, 1.61, 8.71], [-8.32, 1.27, 8.93], [-8.31, -0.7, 9.86], [-6.24, -1.06, 10.0], [-10.39, 2.09, 10.9], [-8.31, 1.78, 11.02], [-8.31, -0.18, 11.88], [-6.24, -0.52, 12.02], [-8.31, -2.15, 12.68], [-8.31, 2.92, 12.82], [-8.31, 0.96, 13.64], [-10.39, 0.62, 13.78], [-8.31, -1.69, 14.74], [-6.23, -2.03, 14.88], [-8.31, 1.42, 15.7], [-10.39, 1.08, 15.84], [-8.31, -0.55, 16.52], [-6.23, -0.89, 16.66], [-8.31, 2.56, 17.48], [-10.39, 2.21, 17.62], [-8.31, -0.09, 18.58], [-6.23, -0.43, 18.72], [-8.31, 3.01, 19.54], [-8.31, -2.74, 19.68], [-8.31, 1.06, 20.36], [-10.41, 0.7, 20.5], [-6.25, -1.25, 21.31], [-8.32, -1.61, 21.45], [-8.35, 1.6, 22.35], [-10.34, 1.17, 22.55], [-6.25, -0.73, 23.33], [-8.29, -1.03, 23.52], [-8.23, 2.7, 24.25], [-8.26, -3.03, 24.29], [-10.39, 0.34, 25.2], [-12.48, 0.5, 24.79], [-6.24, 0.21, 7.03], [-4.16, -0.01, 7.31], [-6.24, 3.57, 8.08], [-4.16, 3.29, 8.16], [-6.24, 1.61, 8.71], [-4.16, 1.27, 8.93], [-4.16, -0.7, 9.86], [-4.16, 4.35, 10.0], [-6.24, 2.09, 10.9], [-4.16, 1.78, 11.02], [-4.16, -0.18, 11.88], [-2.08, -0.52, 12.02], [-6.23, 3.26, 12.68], [-4.16, 2.92, 12.82], [-4.16, 0.96, 13.64], [-6.23, 0.62, 13.78], [-6.23, 3.72, 14.74], [-4.16, 3.38, 14.88], [-4.16, 1.42, 15.7], [-6.23, 1.08, 15.84], [-4.16, -0.55, 16.52], [-4.16, 4.52, 16.66], [-4.16, 2.56, 17.48], [-6.23, 2.21, 17.62], [-4.16, -0.09, 18.58], [-2.08, -0.43, 18.72], [-4.16, 3.01, 19.54], [-6.23, 2.67, 19.68], [-4.14, 1.05, 20.35], [-6.24, 0.72, 20.46], [-4.14, 4.17, 21.36], [-4.14, -1.5, 21.39], [-4.12, 1.59, 22.31], [-6.16, 1.24, 22.48], [-2.09, -0.64, 23.43], [-4.16, -1.09, 23.45], [-4.25, 2.9, 24.57], [-6.2, 2.4, 24.18], [-6.42, 0.58, 25.01], [-8.37, 0.44, 24.93], [-2.08, 0.21, 7.03], [-2.08, 5.4, 7.31], [-2.08, 3.57, 8.08], [-14.55, -2.11, 8.16], [-2.08, 1.61, 8.71], [-14.55, -4.14, 8.93], [-2.08, 4.71, 9.86], [-14.55, -1.06, 10.0], [-2.08, 2.09, 10.9], [-14.55, -3.62, 11.02], [-2.08, 5.23, 11.88], [-14.55, -0.52, 12.02], [-2.08, 3.26, 12.68], [-14.55, -2.49, 12.82], [-14.55, -4.45, 13.64], [-2.08, 0.62, 13.78], [-2.08, 3.72, 14.74], [-14.55, -2.03, 14.88], [-14.55, -3.99, 15.7], [-2.08, 1.08, 15.84], [-2.08, 4.86, 16.52], [-14.55, -0.89, 16.66], [-14.55, -2.85, 17.48], [-2.08, 2.21, 17.62], [-2.08, 5.32, 18.58], [-14.55, -0.43, 18.72], [-14.55, -2.4, 19.54], [-2.08, 2.67, 19.68], [-14.55, -4.35, 20.37], [-2.05, 0.72, 20.51], [-14.57, -1.3, 21.35], [-2.09, 3.77, 21.51], [-14.49, -3.66, 22.43], [-2.16, 1.28, 22.58], [-14.55, -0.76, 23.39], [-2.12, 4.4, 23.59], [-14.6, -2.72, 24.38], [-2.17, 2.48, 24.43], [-1.93, 0.57, 25.25], [-4.31, 0.12, 25.09], [-14.55, 0.21, 7.03], [-12.47, -0.01, 7.31], [-12.47, -1.84, 8.08], [-10.39, -2.11, 8.16], [-12.47, -3.8, 8.71], [-12.47, 1.27, 8.93], [-12.47, -0.7, 9.86], [-10.39, -1.06, 10.0], [-12.47, -3.31, 10.9], [-10.39, -3.62, 11.02], [-12.47, -0.18, 11.88], [-10.39, -0.52, 12.02], [-12.47, -2.15, 12.68], [-10.39, -2.49, 12.82], [-12.47, 0.96, 13.64], [-14.55, 0.62, 13.78], [-12.47, -1.69, 14.74], [-10.39, -2.03, 14.88], [-12.47, 1.42, 15.7], [-12.47, -4.33, 15.84], [-12.47, -0.55, 16.52], [-10.39, -0.89, 16.66], [-10.39, -2.85, 17.48], [-12.47, -3.19, 17.62], [-12.47, -0.09, 18.58], [-10.39, -0.43, 18.72], [-10.39, -2.4, 19.54], [-12.47, -2.74, 19.68], [-12.47, 1.06, 20.36], [-14.55, 0.7, 20.52], [-10.38, -1.28, 21.33], [-12.47, -1.7, 21.54], [-10.43, -3.76, 22.4], [-12.48, -4.2, 22.55], [-10.38, -0.79, 23.38], [-12.45, -1.02, 23.51], [-10.31, -2.79, 24.25], [-12.41, -2.94, 24.51], [-14.49, 0.22, 25.19], [-14.5, -4.76, 24.86], [-5.73, 2.55, 39.05], [-1.04, 1.18, 38.71], [-3.78, 1.51, 38.18], [-13.76, -2.21, 38.17], [-15.12, 0.41, 38.23], [-4.51, 4.35, 38.21], [-1.94, 3.51, 37.33], [-4.54, -0.52, 37.18], [-1.1, 1.31, 36.5], [-5.76, 2.63, 36.29], [-15.8, 0.21, 35.53], [-3.88, 4.63, 35.51], [-3.22, 1.82, 35.49], [-14.39, -2.34, 35.47], [-4.56, -0.5, 34.81], [-1.97, 3.6, 34.42], [-5.78, 2.64, 33.96], [-1.1, 1.3, 33.62], [-3.88, 1.63, 32.86], [-13.77, -2.11, 32.84], [-15.15, 0.47, 32.86], [-4.57, 4.45, 32.84], [-2.0, 3.62, 32.08], [-4.6, -0.43, 31.81], [-1.08, 1.32, 31.26], [-5.81, 2.66, 30.93], [-15.82, 0.26, 30.17], [-3.86, 4.65, 30.18], [-3.18, 1.87, 30.25], [-14.51, -2.26, 30.16], [-11.94, -2.95, 29.59], [-2.0, 3.67, 28.89], [-5.83, 2.74, 28.58], [-1.14, 1.35, 28.37], [-3.88, 1.69, 27.65], [-14.11, -1.71, 27.34], [-13.12, -4.41, 27.55], [-4.4, 4.45, 27.46], [-2.07, 3.32, 26.53], [-4.44, -0.41, 26.8], [-13.0, -0.15, 39.05], [-8.31, -1.52, 38.71], [-11.05, -1.19, 38.18], [-6.48, 0.49, 38.17], [-7.85, 3.11, 38.23], [-11.78, 1.65, 38.21], [-9.21, 0.81, 37.33], [-11.82, -3.22, 37.18], [-8.38, -1.39, 36.5], [-13.03, -0.08, 36.29], [-8.52, 2.91, 35.53], [-11.15, 1.92, 35.51], [-10.5, -0.89, 35.49], [-7.12, 0.37, 35.47], [-11.84, -3.2, 34.81], [-9.24, 0.89, 34.42], [-13.05, -0.07, 33.96], [-8.37, -1.4, 33.62], [-11.15, -1.08, 32.86], [-6.5, 0.59, 32.84], [-7.88, 3.18, 32.86], [-11.85, 1.75, 32.84], [-9.27, 0.92, 32.08], [-11.85, -3.14, 31.84], [-8.4, -1.48, 31.24], [-13.07, -0.02, 30.95], [-8.57, 2.82, 30.19], [-11.2, 1.92, 30.08], [-10.45, -0.79, 30.23], [-7.2, 0.29, 30.24], [-4.55, -0.45, 29.51], [-9.65, 1.57, 28.27], [-13.25, 0.12, 28.64], [-8.77, -0.57, 28.11], [-11.38, -0.89, 27.54], [-6.45, 0.66, 27.65], [-5.84, -2.08, 27.55], [-10.33, -3.45, 27.41], [-8.11, -2.6, 26.3], [-12.3, -2.63, 26.2]], "relaxed_positions_A": [[-10.4, 0.21, 7.03], [-8.32, -0.01, 7.31], [-8.32, -1.84, 8.08], [-6.24, -2.11, 8.16], [-10.39, 1.61, 8.71], [-8.32, 1.27, 8.93], [-8.31, -0.7, 9.86], [-6.24, -1.06, 10.0], [-10.39, 2.09, 10.9], [-8.31, 1.78, 11.02], [-8.31, -0.18, 11.88], [-6.24, -0.52, 12.02], [-8.31, -2.15, 12.68], [-8.31, 2.92, 12.82], [-8.31, 0.96, 13.64], [-10.39, 0.62, 13.78], [-8.31, -1.69, 14.74], [-6.23, -2.03, 14.88], [-8.31, 1.42, 15.7], [-10.39, 1.08, 15.84], [-8.31, -0.55, 16.52], [-6.23, -0.89, 16.66], [-8.31, 2.56, 17.48], [-10.39, 2.21, 17.62], [-8.31, -0.09, 18.58], [-6.23, -0.43, 18.72], [-8.31, 3.01, 19.54], [-8.31, -2.74, 19.68], [-8.31, 1.06, 20.36], [-10.41, 0.69, 20.51], [-6.25, -1.24, 21.32], [-8.33, -1.66, 21.49], [-8.36, 1.58, 22.38], [-10.35, 1.17, 22.55], [-6.25, -0.73, 23.35], [-8.3, -1.01, 23.52], [-8.23, 2.71, 24.22], [-8.27, -3.01, 24.32], [-10.4, 0.33, 25.23], [-12.48, 0.51, 24.84], [-6.24, 0.21, 7.03], [-4.16, -0.01, 7.31], [-6.24, 3.57, 8.08], [-4.16, 3.29, 8.16], [-6.24, 1.61, 8.71], [-4.16, 1.27, 8.93], [-4.16, -0.7, 9.86], [-4.16, 4.35, 10.0], [-6.24, 2.09, 10.9], [-4.16, 1.78, 11.02], [-4.16, -0.18, 11.88], [-2.08, -0.52, 12.02], [-6.23, 3.26, 12.68], [-4.16, 2.92, 12.82], [-4.16, 0.96, 13.64], [-6.23, 0.62, 13.78], [-6.23, 3.72, 14.74], [-4.16, 3.38, 14.88], [-4.16, 1.42, 15.7], [-6.23, 1.08, 15.84], [-4.16, -0.55, 16.52], [-4.16, 4.52, 16.66], [-4.16, 2.56, 17.48], [-6.23, 2.21, 17.62], [-4.16, -0.09, 18.58], [-2.08, -0.43, 18.72], [-4.16, 3.01, 19.54], [-6.23, 2.67, 19.68], [-4.14, 1.04, 20.35], [-6.24, 0.72, 20.48], [-4.14, 4.17, 21.36], [-4.14, -1.5, 21.41], [-4.12, 1.58, 22.33], [-6.15, 1.24, 22.5], [-2.09, -0.64, 23.45], [-4.16, -1.08, 23.45], [-4.24, 2.9, 24.59], [-6.2, 2.41, 24.2], [-6.43, 0.58, 25.04], [-8.39, 0.44, 24.94], [-2.08, 0.21, 7.03], [-2.08, 5.4, 7.31], [-2.08, 3.57, 8.08], [-14.55, -2.11, 8.16], [-2.08, 1.61, 8.71], [-14.55, -4.14, 8.93], [-2.08, 4.71, 9.86], [-14.55, -1.06, 10.0], [-2.08, 2.09, 10.9], [-14.55, -3.62, 11.02], [-2.08, 5.23, 11.88], [-14.55, -0.52, 12.02], [-2.08, 3.26, 12.68], [-14.55, -2.49, 12.82], [-14.55, -4.45, 13.64], [-2.08, 0.62, 13.78], [-2.08, 3.72, 14.74], [-14.55, -2.03, 14.88], [-14.55, -3.99, 15.7], [-2.08, 1.08, 15.84], [-2.08, 4.86, 16.52], [-14.55, -0.89, 16.66], [-14.55, -2.85, 17.48], [-2.08, 2.21, 17.62], [-2.08, 5.32, 18.58], [-14.55, -0.43, 18.72], [-14.55, -2.4, 19.54], [-2.08, 2.67, 19.68], [-14.55, -4.35, 20.36], [-2.05, 0.71, 20.51], [-14.56, -1.31, 21.36], [-2.09, 3.71, 21.56], [-14.49, -3.66, 22.44], [-2.15, 1.28, 22.58], [-14.55, -0.76, 23.4], [-2.12, 4.39, 23.59], [-14.6, -2.72, 24.38], [-2.16, 2.48, 24.47], [-1.93, 0.55, 25.24], [-4.33, 0.08, 25.15], [-14.55, 0.21, 7.03], [-12.47, -0.01, 7.31], [-12.47, -1.84, 8.08], [-10.39, -2.11, 8.16], [-12.47, -3.8, 8.71], [-12.47, 1.27, 8.93], [-12.47, -0.7, 9.86], [-10.39, -1.06, 10.0], [-12.47, -3.31, 10.9], [-10.39, -3.62, 11.02], [-12.47, -0.18, 11.88], [-10.39, -0.52, 12.02], [-12.47, -2.15, 12.68], [-10.39, -2.49, 12.82], [-12.47, 0.96, 13.64], [-14.55, 0.62, 13.78], [-12.47, -1.69, 14.74], [-10.39, -2.03, 14.88], [-12.47, 1.42, 15.7], [-12.47, -4.33, 15.84], [-12.47, -0.55, 16.52], [-10.39, -0.89, 16.66], [-10.39, -2.85, 17.48], [-12.47, -3.19, 17.62], [-12.47, -0.09, 18.58], [-10.39, -0.43, 18.72], [-10.39, -2.4, 19.54], [-12.47, -2.74, 19.68], [-12.47, 1.06, 20.35], [-14.55, 0.69, 20.52], [-10.39, -1.29, 21.34], [-12.47, -1.77, 21.58], [-10.42, -3.76, 22.42], [-12.49, -4.21, 22.55], [-10.39, -0.79, 23.4], [-12.46, -1.02, 23.54], [-10.33, -2.78, 24.25], [-12.41, -2.93, 24.56], [-14.51, 0.23, 25.21], [-14.5, -4.77, 24.86], [-5.72, 2.5, 39.1], [-1.03, 1.13, 38.75], [-3.76, 1.46, 38.23], [-13.74, -2.26, 38.21], [-15.11, 0.35, 38.27], [-4.5, 4.3, 38.25], [-1.93, 3.46, 37.37], [-4.53, -0.57, 37.22], [-1.09, 1.26, 36.54], [-5.74, 2.57, 36.33], [-15.78, 0.15, 35.57], [-3.86, 4.58, 35.55], [-3.21, 1.76, 35.53], [-14.38, -2.39, 35.51], [-4.55, -0.55, 34.85], [-1.96, 3.55, 34.47], [-5.76, 2.59, 34.0], [-1.09, 1.25, 33.67], [-3.86, 1.57, 32.9], [-13.76, -2.16, 32.88], [-15.14, 0.42, 32.9], [-4.56, 4.4, 32.88], [-1.99, 3.57, 32.12], [-4.58, -0.49, 31.86], [-1.08, 1.28, 31.31], [-5.8, 2.64, 30.95], [-15.8, 0.22, 30.21], [-3.85, 4.63, 30.22], [-3.18, 1.84, 30.29], [-14.5, -2.3, 30.22], [-11.95, -2.96, 29.64], [-2.0, 3.63, 28.96], [-5.82, 2.73, 28.6], [-1.14, 1.34, 28.42], [-3.89, 1.67, 27.7], [-14.1, -1.69, 27.41], [-13.14, -4.4, 27.59], [-4.39, 4.47, 27.48], [-2.06, 3.31, 26.64], [-4.44, -0.43, 26.83], [-12.99, -0.21, 39.1], [-8.3, -1.57, 38.75], [-11.04, -1.24, 38.23], [-6.47, 0.44, 38.21], [-7.84, 3.06, 38.27], [-11.77, 1.6, 38.25], [-9.2, 0.76, 37.37], [-11.8, -3.28, 37.22], [-8.36, -1.44, 36.54], [-13.02, -0.13, 36.33], [-8.51, 2.86, 35.57], [-11.14, 1.87, 35.55], [-10.48, -0.94, 35.53], [-7.11, 0.32, 35.51], [-11.83, -3.25, 34.85], [-9.23, 0.84, 34.47], [-13.04, -0.12, 34.0], [-8.36, -1.45, 33.67], [-11.14, -1.13, 32.9], [-6.48, 0.54, 32.88], [-7.86, 3.13, 32.9], [-11.83, 1.69, 32.88], [-9.26, 0.86, 32.12], [-11.84, -3.19, 31.89], [-8.4, -1.46, 31.27], [-13.07, -0.05, 30.98], [-8.58, 2.81, 30.22], [-11.21, 1.91, 30.16], [-10.47, -0.81, 30.27], [-7.19, 0.3, 30.29], [-4.56, -0.48, 29.56], [-9.69, 1.61, 28.32], [-13.25, 0.17, 28.67], [-8.8, -0.52, 28.15], [-11.4, -0.88, 27.6], [-6.44, 0.62, 27.7], [-5.83, -2.12, 27.58], [-10.25, -3.38, 27.51], [-8.08, -2.58, 26.29], [-12.3, -2.63, 26.25]], "largest_force_eV_per_A": 0.065}, "notes_on_the_results": {"warnings": ["The joined cell has rearranged, moving an atom of Pt in Pt₃Si by 2.1 Å, and another search could end elsewhere."]}, "run_times": ["structure search with the learned potential PET-MAD and D3 (240 atoms): 398 s on 16 vCPUs (AMD EPYC).", "r²SCAN+rVV10 potentials and edges of a bulk crystal in our DFT code (8 atoms): 4 s on 16 vCPUs (AMD EPYC).", "HSE06 band edges of a bulk crystal in our DFT code (8 atoms): 4 s on 16 vCPUs (AMD EPYC).", "r²SCAN+rVV10 relaxation of a slab in our DFT code, 3 runs (80 to 240 atoms): 207 to 2,983 s each on 16 vCPUs (Intel Xeon).", "r²SCAN+rVV10 single point of a slab in our DFT code, 3 runs (80 to 240 atoms): 58 to 628 s each on 16 vCPUs (Intel Xeon)."]}